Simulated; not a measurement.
{"formula": "Sc12Ni6P", "space_group": "Im-3", "property": "plasma frequency and Fermi velocity", "method": {"name": "r²SCAN", "program": "The DFT code and BoltzTraP2 26.3.1", "known_error": "In our tests on 28 metals, its plasma frequencies missed the measured ones by 13% in the median and were mostly too high, most of all in the magnets Fe and FeSn, at 1.7 and 2.6 times the measured."}, "notes": ["BoltzTraP2 interpolated the bands from 249 irreducible k-points. The sums over the Fermi surface are at 300 K, without spin–orbit coupling. The plasma frequency is Drude's, unscreened. All electrons are taken to have one mean free path λ, which isn't calculated. Correlations that make electrons heavier are left out."], "values": {"plasma_frequency_eV": 1.68, "rms_fermi_velocity_1e5_m_per_s": 1.55, "resistivity_times_mean_free_path_1e-16_ohm_m2": 32.2}, "structure": {"cell": {"a": 8.913}, "sites": [["Sc", "24g", 0, 0.1872, 0.2975], ["Ni", "12e", 0.1339, 0, 0.5], ["P", "2a", 0, 0, 0]], "relaxed_in": "r²SCAN", "starting_structure": "a guess, made by putting other elements into a known structure and scaling its cell"}, "ground_state": {"method": "r²SCAN", "program": "dft", "energy_above_hull_meV_per_atom": 70, "magnetic_order": "none"}, "notes_on_the_results": {"notes": ["On their own k-mesh, these sums have 0.84 states per eV and atom at the Fermi level."]}, "run_times": {"this_property": ["r²SCAN single point with band energies (19 atoms, 5×5×5 k-mesh, bands at 18 k-points): 14 s on 4 vCPUs (AMD EPYC).", "r²SCAN single point with band energies, 6 runs (19 atoms, 5×5×5 k-mesh): from 18 s (bands at 45 k-points) to 66 s (bands at 320 k-points) on 16 vCPUs (Intel Xeon), summing to 4.0 min.", "BoltzTraP2, band interpolation and Boltzmann transport, 4 runs (19 atoms): from 3 s (9 bands, 18 irreducible k-points) to 3 s (10 bands, 249 irreducible k-points) on 4 vCPUs (AMD EPYC), summing to 12 s.", "Together these used 65 vCPU-minutes."]}}